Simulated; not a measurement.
{"formula": "FrCeCuS3", "space_group": "Cmcm", "property": "orbital make-up of the electronic states", "method": {"name": "r²SCAN+rVV10, with Löwdin's projections of the states", "program": "our DFT code", "known_error": "In our tests on 61 crystals, our DFT code and VASP agreed within 0.05 eV on a centre and 1 point on a share nine times in ten, but another choice of orbitals often changes a share by 10 to 60% of itself, and typically moves a centre by 0.1 eV, or by 0.3 for an early metal's d and 0.7 for a metal's p."}, "notes": ["Our DFT code projects the states on free atoms' orbitals, made orthogonal by Löwdin's method, and our own script averages over energy, so counts and shares are approximate.", "A shell's centre is the mean energy of the middle 80% of its filled states, over all its element's atoms, and its marks are the means around their 10% and 90% points. Its count includes its share of the bonds, so a formally empty shell has one too.", "Energies are from the valence-band top, and states are counted down to −12 eV, or −17 for Ce 5d and S 3p. A shell may have gaps between its marks, so its centre is a mean and needn't be a level. Weight in a distant band can pull a mark far out, and the centre too.", "The shares of the highest filled and the lowest empty state are means over any states that are degenerate with them. Those within 0.3 eV can differ, since a flatter band nearby can outweigh that state.", "The rest of the states lies in shells that aren't named, such as most elements' outer s, or in no orbital, as between the atoms. Most metals' empty p shells aren't projected on, so their neighbours' counts and shares take in part of that weight.", "The d shell of Ce is wide enough to take in part of the neighbours' states, so its weight in the filled states can be too high.", "These states are calculated without spin–orbit coupling, which would split Ce 4f.", "The remaining notes are on the crystal's structure and ground state.", "Nearly all the compounds of Fr from which the hull is built are copies of like elements' compounds, so a missing competing phase is likelier than usual.", "r²SCAN leaves the 4f electron of trivalent Ce at the Fermi level, which can make an insulator a metal. A partly filled 4f shell has several states in r²SCAN, and a calculation can end in one that is up to 0.1 eV per atom above the lowest.", "r²SCAN+rVV10 puts Cu's and Ag's filled d levels too high, so such a compound's gap is typically 0.6 to 1.1 eV too narrow, and can close."], "caution": "The crystal's structure or ground state is in some doubt; see the notes after the results.", "values": {"filled_shells": {"Ce 5d": {"electrons_per_atom": 2.2, "centre_eV": null, "lower_mark_eV": null, "upper_mark_eV": -1.1}, "Ce 4f": {"electrons_per_atom": 1.0, "centre_eV": -0.97, "lower_mark_eV": -2.7, "upper_mark_eV": -0.3}, "Cu 3d": {"electrons_per_atom": 9.7, "centre_eV": -1.8, "lower_mark_eV": -3.2, "upper_mark_eV": -0.4}, "S 3p": {"electrons_per_atom": 4.7, "centre_eV": -2.36, "lower_mark_eV": -3.9, "upper_mark_eV": -0.6}}, "shares_within_0.3_eV_of_the_valence_band_top_percent": {"S 3p": 43, "Cu 3d": 41, "Ce 4f": 12, "Ce 5d": 2, "the rest": 3}, "shares_within_0.3_eV_of_the_conduction_band_bottom_percent": {"Ce 4f": 97, "S 3p": 2, "Ce 5d": 1, "the rest": 1}, "shares_of_the_highest_filled_state_percent": {"S 3p": 55, "Cu 3d": 38, "Ce 5d": 4, "the rest": 3}, "shares_of_the_lowest_empty_state_percent": {"Ce 4f": 97, "Cu 3d": 1, "the rest": 2}}, "structure": {"cell": {"a": 4.033, "b": 15.43, "c": 10.421}, "sites": [["Fr", "4c", 0, 0.2608, 0.25], ["Ce", "4a", 0, 0, 0], ["Cu", "4c", 0, 0.5348, 0.25], ["S", "4c", 0, 0.9506, 0.25], ["S", "8f", 0, 0.3878, 0.562]], "relaxed_in": "r²SCAN+rVV10", "starting_structure": "a guess, made by putting other elements into another crystal's structure, with its cell estimated from like compounds, by learned potentials and a fit to DFT's volumes"}, "ground_state": {"method": "r²SCAN+rVV10", "program": "our DFT code", "energy_above_hull_meV_per_atom": 0, "magnetic_order": "none"}, "notes_on_the_results": {"notes": ["Part of Ce 5d lies far down, among the s bands, which pull its lower mark down to −12.1 eV, and can pull its centre too, which comes out at −3.86 eV, so neither is given as a value.", "The remaining notes are on the crystal's structure and ground state.", "Its Ce comes out tetravalent, with no moment, which is doubtful in a compound without N, O, F or Cl: in our tests Ce was trivalent in all 30 such compounds that had a gap and a measured structure, though most of their formulas ask for that. So the real crystal, if it exists, may have moments on Ce, and then a narrower gap or none, whatever the method's usual error."]}, "run_times": {"this_property": ["Our DFT code, r²SCAN+rVV10 single point with density of states (12 atoms, 192 k-points, 1,176-point k-mesh for the density of states): 72 s on 16 vCPUs (Intel Xeon)."]}}